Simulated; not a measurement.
{"reaction": "WOF4 + SiCl(CH3)3 → WOClF3 + SiF(CH3)3", "what": "Exchange of ligands in the gas: F on W changes places with Cl on the Si of SiCl(CH3)3.", "about": "One reaction of two uncharged molecules in the gas. The first is a precursor for atomic layer or chemical vapour deposition, a fragment of one or the product of its earlier exchanges, and the other a co-reactant, etchant, by-product or radical that it may meet. Such reactions run where doses overlap, and are only analogues of those on a surface. The reaction was listed by rule, so the same pair may react faster in another way, and its molecules may never have been made. Each is taken as a monomer, though some, such as BH3 and many of Al's, dimerise. Formulas show which atoms are joined, and no multiple bonds.", "method": {"program": "PySCF 2.15.1, in Gaussian basis sets with density fitting. Elements beyond Kr have scalar-relativistic core potentials, and lighter ones no relativity.", "search": "The learned potential OrbMol-v2 searched each molecule's shapes, conformers and spins. It sought the path from random guesses with the bonds half made, and by drawing the free molecules together, and followed each saddle down on both sides. Isomers of one complex are taken to interconvert freely.", "structures": "The lowest few forms of each molecule and the lowest path's saddles were relaxed in ωB97X-D3(BJ), in def2-TZVP with def2-SVP on C and H. So were that path's intermediates, and the reactants' complex and the deepest one where the potential binds them by over 34 kJ/mol, in one whole spin. That functional also gave the harmonic vibrations (by finite differences), the dipoles, the Mayer bond orders and the Hirshfeld charges, whose free atoms are spherical, spin-restricted Hartree–Fock ones.", "energies": "Single points on those structures in def2-TZVPD, with no counterpoise correction. ωB97M-V is the main method, and each molecule has the spin that is lowest in it. Open shells are unrestricted, and so is a singlet saddle, pair's complex or molecule with a partly filled d shell, where ωB97X-D3(BJ) finds that lower. Those states were tested for stability only in that functional, from which the others start. The d⁰ molecules of Cr, Ru and Os were tested too, unless a doubt says otherwise, but are taken as open shells only where all four functionals prefer that by 8 kJ/mol or more, since exact exchange favours it. Other singlet molecules are restricted and untested. r²SCAN has no exact exchange, and usually puts barriers too low. Spin–orbit coupling is left out, but for the levels of free O, OH and halogen atoms, which are from separate first-order PBE0 runs in our DFT code.", "CCSD(T)": "On restricted Hartree–Fock orbitals with a frozen core, in def2-TZVPP, plus MP2's change on going to def2-QZVPP. It isn't extrapolated to a complete basis. Transition metals' outer s and p shells, and the d shells of Ga to Br and In to I, are correlated in these valence bases with no counterpoise correction, which overbinds their saddles and complexes (by up to 26 kJ/mol, or 39%, in a few tests in MP2).", "thermal_terms": "Ideal gases at 1 bar, of rigid rotors with unscaled harmonic vibrations, each in one conformer. The entropy of modes under about 100 cm⁻¹ is damped by Grimme's formula. All the methods share these terms.", "rates": "Transition-state theory from the free reactants over each saddle, with Eckart's tunnelling. That is in series with their meeting, as hard spheres 5 Å across, and with the products' parting, by detailed balance with such a meeting (or for a single product, with its falling apart at kT/h). They're forward rates, in the limit of high pressure, with any complex in a steady state. An error of 10 kJ/mol changes one eightfold at 300 °C. The shared entropies' error can be tenfold too, and isn't in the spread."}, "known_errors": ["Against measurements on small molecules, ωB97M-V missed three of our five marks. Its reaction enthalpies are off by 7 kJ/mol on average (8%) in 27 cases with no transition metal, which passed, and by 20 (24%) in 14 with one, which missed. Its 16 rates of abstraction are off threefold on average, which passed. Its 12 other rates are off twentyfold, and their changes between like cases by 106%, which missed. The worst are its only two of transition metals: Ti(NMe2)4 with NH3 is ten million times too slow, for no known reason, and Fe(CO)4 with H2, which changes spin, 20,000 times too fast. Its 20 activation energies are off by 7 kJ/mol (42%), which missed. In that order CCSD(T), which lacks that Ti case, is off by 6%, 16%, elevenfold, eightfold and 21%. Four more cases have no calculated rate. Nearly all the rates are of silanes and germanes, and none is of Mo, W, Ru, Rh or Ir, nor of an exchange between centres, a silylation, an addition to an oxo or a transfer of O.", "In 47 random cases with a rate, most of them small, a separate search from other random starts gave one over ten times higher in 1 (2%), by 300,000 times, and over ten times lower in 2.", "DFT refines only the potential's lowest saddle for a stage, unless that fails. "], "molecules": {"WOF4": {"spin": "singlet", "reacting_bonds": ["W–F 1.85 Å, order 1.02"], "charges_e": ["W +1.01"], "dipole_D": 0.39, "symmetry_number": 4}, "SiCl(CH3)3": {"spin": "singlet", "reacting_bonds": ["Si–Cl 2.08 Å, order 1.09"], "charges_e": ["Si +0.39"], "dipole_D": 2.32, "symmetry_number": 3}, "WOClF3": {"spin": "singlet", "reacting_bonds": ["W–Cl 2.27 Å, order 1.13"], "charges_e": ["W +0.92"], "dipole_D": 0.6, "symmetry_number": 1}, "SiF(CH3)3": {"spin": "singlet", "reacting_bonds": ["Si–F 1.62 Å, order 1.07"], "charges_e": ["Si +0.45"], "dipole_D": 1.9, "symmetry_number": 3}}, "reaction_enthalpy_at_298_K_kJ_mol": {"ωB97M-V": -11.9, "PW6B95-D3(BJ)": -17.6, "PBE0-D3(BJ)": -12.6, "r²SCAN-D4": -14.2, "CCSD(T)": -17.8, "range": "5.9 kJ/mol, 40% of their mean size", "signs": "agree"}, "of_which_zero_point_kJ_mol": -0.4, "reaction_entropy_at_298_K_J_mol_K": 12.6, "ωB97M-V_reaction_free_energy_at_1_bar_kJ_mol": {"100 °C": -16.5, "200 °C": -17.6, "300 °C": -18.7, "400 °C": -19.8}, "paths": [{"whole_spin": "singlet", "tries": 128, "path": "The lowest found. A lower one may exist.", "stages": [{"saddle_between": "the reactants' complex and the products' complex, by descents on the potential, whose saddle is like this one", "imaginary_mode_cm-1": "170i", "enthalpy_over_the_free_reactants_at_298_K_kJ_mol": {"ωB97M-V": 51.8, "PW6B95-D3(BJ)": 51.6, "PBE0-D3(BJ)": 60.2, "r²SCAN-D4": 57.1, "range": "8.6 kJ/mol, 16% of their mean size", "signs": "agree"}, "of_which_zero_point_kJ_mol": 3.0, "entropy_at_298_K_J_mol_K": -179.5, "parting": ["W–F 2.09 Å, order 0.42", "Si–Cl 2.46 Å, order 0.50"], "forming": ["W–Cl 2.42 Å, order 0.68", "Si–F 1.99 Å, order 0.41"], "charge_on_the_first_reactants_atoms_e": -0.15, "structure_Å": "W 0.00 0.00 0.00; F 0.61 1.18 1.28; F 0.52 -1.45 1.04; F 1.93 -0.24 -0.75; F -0.03 1.35 -1.27; O -1.65 -0.08 0.29; C 2.80 0.21 -3.18; H 3.46 0.81 -2.55; H 3.29 0.00 -4.14; H 1.90 0.81 -3.40; Si 2.29 -1.37 -2.36; C 3.40 -2.35 -1.24; H 4.02 -3.04 -1.83; H 4.05 -1.70 -0.63; H 2.78 -2.95 -0.55; C 1.87 -2.55 -3.76; H 2.81 -2.74 -4.31; H 1.15 -2.12 -4.48; H 1.48 -3.51 -3.41; Cl -0.11 -1.55 -1.86"}], "lowest_complexes_found": [{"what": "the products' complex", "enthalpy_over_the_free_reactants_at_298_K_kJ_mol": {"ωB97M-V": -71.8, "PW6B95-D3(BJ)": -75.5, "PBE0-D3(BJ)": -65.3, "r²SCAN-D4": -70.8, "range": "10.2 kJ/mol, 14% of their mean size", "signs": "agree"}, "entropy_at_298_K_J_mol_K": -150.5, "parting": ["W–F 2.36 Å, order 0.17", "Si–Cl 4.14 Å, order 0.00"], "forming": ["W–Cl 2.29 Å, order 1.09", "Si–F 1.67 Å, order 0.80"], "charge_on_the_first_reactants_atoms_e": -0.14}, {"what": "the reactants' complex", "enthalpy_over_the_free_reactants_at_298_K_kJ_mol": {"ωB97M-V": -45.0, "PW6B95-D3(BJ)": -45.4, "PBE0-D3(BJ)": -41.3, "r²SCAN-D4": -42.8, "range": "4.1 kJ/mol, 9% of their mean size", "signs": "agree"}, "entropy_at_298_K_J_mol_K": -151.6, "parting": ["W–F 1.87 Å, order 0.94", "Si–Cl 2.13 Å, order 0.89"], "forming": ["W–Cl 2.83 Å, order 0.26", "Si–F 3.34 Å, order 0.00"], "charge_on_the_first_reactants_atoms_e": -0.17}]}], "rates": {"°C": [100, 200, 300, 400], "log10_rate_constant_cm3_per_molecule_and_s": {"ωB97M-V": [-23.1, -21.5, -20.4, -19.6], "PW6B95-D3(BJ)": [-23.1, -21.4, -20.3, -19.5], "PBE0-D3(BJ)": [-24.3, -22.4, -21.1, -20.2], "r²SCAN-D4": [-23.9, -22.0, -20.8, -20.0], "range": [1.2, 1.0, 0.8, 0.7]}, "ωB97M-V_log10_chance_per_collision": [-13.5, -11.9, -10.8, -10.1], "ωB97M-V_limited_at_300_°C_by": "a saddle", "ωB97M-V_tunnelling_factor_at_the_highest_saddle": [1.0, 1.0, 1.0, 1.0]}, "run_times": ["search over shapes, conformers and spins, with the learned potential OrbMol-v2, 4 runs (6 to 14 atoms): 16 to 29 s each on 4 vCPUs (AMD EPYC).", "ωB97X-D3(BJ) relaxations and vibrations, and single points in four functionals, in PySCF, 4 runs (6 to 14 atoms): 185 to 279 s each on 8 vCPUs (AMD EPYC, Intel Xeon).", "search for a reaction's path, with the learned potential OrbMol-v2, 2 runs (20 atoms): 390 to 570 s each on 16 vCPUs (AMD EPYC, Intel Xeon).", "ωB97X-D3(BJ) saddle search and vibrations, and single points in four functionals, in PySCF (20 atoms): 2,093 s on 16 vCPUs (AMD EPYC).", "ωB97X-D3(BJ) relaxation of a complex, its vibrations, and single points in four functionals, in PySCF, 2 runs (20 atoms): 2,526 to 2,631 s each on 16 vCPUs (AMD EPYC, Intel Xeon).", "CCSD(T) in a triple-zeta basis, and MP2 in that and a quadruple-zeta one, in PySCF, 3 runs (6 to 14 atoms): 486 to 803 s each on 8 vCPUs (AMD EPYC, Intel Xeon).", "CCSD(T) in a triple-zeta basis, and MP2 in that and a quadruple-zeta one, in PySCF (14 atoms): 504 s on 16 vCPUs (AMD EPYC)."]}